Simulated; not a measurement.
{"formula": "CmZn3As3", "space_group": "R-3", "property": "effective masses", "method": {"name": "r²SCAN without spin–orbit coupling or phonons, as the bare bands' conductivity masses, averaged over each edge's carriers at 300 K", "program": "The DFT code and BoltzTraP2 26.3.1", "known_error": "We have no test on magnets or on f bands, whose masses depend strongly on the functional."}, "notes": ["A carrier's mass is the harmonic mean over directions.", "The distance to the next band is the least at one k-point, among the states within 0.1 eV of the edge.", "The masses are averaged over magnetic domains.", "The moments are held in their order, which a real crystal may have lost at 300 K. Another order, even of nearly the same energy, can halve or double a heavy mass.", "In reality an actinide's 5f bands are much changed by spin–orbit coupling and by correlation, which are left out, so the figures for any edge that is made of them are only a rough guide.", "The remaining notes are on the crystal's structure and ground state.", "Nearly all the compounds of Cm from which the hull is built are copies of like elements' compounds, so a missing competing phase is likelier than usual.", "With spin–orbit coupling a gap in r²SCAN is usually too narrow, so it needn't be nearer the real one than the gap without.", "r²SCAN can choose the wrong magnetic order, or give one to a crystal that really has none."], "caution": "The crystal's structure or ground state is in some doubt; see the notes after the results.", "values": {"electron_mass_mₑ": 0.47, "electron_masses_by_direction_mₑ": {"in the ab plane": 0.34, "along c": 1.7}, "electron_density_of_states_mass_mₑ": 0.65, "effective_density_of_conduction_states_at_300_K_per_cm3": 1.3e+19, "distance_to_the_next_conduction_band_of_its_spin_eV": 0.06, "hole_mass_mₑ": 0.45, "hole_masses_by_direction_mₑ": {"in the ab plane": 0.39, "along c": 0.6}, "hole_density_of_states_mass_mₑ": 0.73, "effective_density_of_valence_states_at_300_K_per_cm3": 1.6e+19, "distance_to_the_next_valence_band_of_its_spin_eV": 0.0}, "structure": {"cell": {"a": 7.144, "c": 20.638}, "sites": [["Cm", "6c", 0, 0, 0.1663], ["Zn", "18f", -0.0032, 0.3324, 0.2892], ["As", "18f", -0.0027, 0.3319, 0.7486]], "relaxed_in": "r²SCAN", "starting_structure": "a guess, made by putting other elements into another crystal's structure, with its cell estimated from like compounds, by learned potentials and a fit to DFT's volumes"}, "ground_state": {"method": "r²SCAN", "program": "dft", "energy_above_hull_meV_per_atom": 0, "magnetic_order": "antiferromagnetic"}, "notes_on_the_results": {"notes": ["The magnetic cell is twice as large as the crystal's primitive cell. That folds the bands, so the next band can be the same one, brought from another wavevector.", "The remaining notes are on the crystal's structure and ground state.", "The ground state's band edges weren't searched for again with spin–orbit coupling, so its gap with that may be too wide.", "At its size, the gap in r²SCAN is typically 20 to 40% too narrow, by our tests, and can be under half the real one."]}, "run_times": {"this_property": ["r²SCAN single point with band energies, 6 runs (28 atoms, 100 k-points, spin-polarised): from 3.6 min (bands at 42 k-points) to 16 min (bands at 320 k-points) on 16 vCPUs, summing to 62 min.", "BoltzTraP2, band interpolation and Boltzmann transport (28 atoms, 14 bands, 823 irreducible k-points): 24 s on 4 vCPUs (AMD EPYC).", "Together these used 17 vCPU-hours."]}}